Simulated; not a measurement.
{"formula": "FrFeTe2", "space_group": "Immm", "property": "effective masses", "method": {"name": "r²SCAN+rVV10 without spin–orbit coupling or phonons, as the bare bands' conductivity masses, averaged over each edge's carriers at 300 K", "program": "The DFT code and BoltzTraP2 26.3.1", "known_error": "We have no test on magnets, whose masses depend strongly on the functional."}, "notes": ["A carrier's mass is the harmonic mean over directions.", "The distance to the next band is the least at one k-point, among the states within 0.1 eV of the edge.", "Spin–orbit coupling on its heavy atoms can change the masses markedly.", "The moments are held in their order, which a real crystal may have lost at 300 K. Another order, even of nearly the same energy, can halve or double a heavy mass.", "Coordinates of k are in the reciprocal axes of the conventional cell.", "The remaining notes are on the crystal's structure and ground state.", "Nearly all the compounds of Fr from which the hull is built are copies of like elements' compounds, so a missing competing phase is likelier than usual.", "r²SCAN's large moments can open a gap in a chalcogenide or pnictide of Fe, Co or Ni that is really a metal, as FeSe is, though a real gap may also be over twice as wide.", "r²SCAN+rVV10 can choose the wrong magnetic order, or give one to a crystal that really has none."], "caution": "Some of these results are doubtful; see the notes after them.", "structure": {"cell": {"a": 6.121, "b": 7.926, "c": 12.669}, "sites": [["Fr", "4i", 0, 0, 0.3331], ["Fe", "4e", 0.2486, 0, 0], ["Te", "4g", 0, 0.2587, 0], ["Te", "4j", 0.5, 0, 0.1615]], "relaxed_in": "r²SCAN+rVV10", "starting_structure": "a guess, made by putting other elements into another crystal's structure, with its cell estimated from like compounds, by learned potentials and a fit to DFT's volumes"}, "values": {"electron_mass_mₑ": 2.1, "electron_masses_by_direction_mₑ": {"along a": 1.7, "along c": 1.9, "along b": 3.3}, "electron_density_of_states_mass_mₑ": 1.9, "effective_density_of_conduction_states_at_300_K_per_cm3": 6.7e+19, "conduction_bottom_at": "zone-boundary point k = (0, 0, 1)", "distance_to_the_next_conduction_band_of_its_spin_eV": 0.07, "hole_mass_mₑ": 0.81, "hole_masses_by_direction_mₑ": {"along b": 0.55, "along a": 0.64, "along c": 2.9}, "hole_density_of_states_mass_mₑ": 1.6, "effective_density_of_valence_states_at_300_K_per_cm3": 4.9e+19, "valence_top_at": "zone-boundary point k = (0.5, 0, 0.5)", "distance_to_the_next_valence_band_of_its_spin_eV": 0.19}, "ground_state": {"method": "r²SCAN+rVV10", "program": "dft", "energy_above_hull_meV_per_atom": 0, "magnetic_order": "antiferromagnetic"}, "notes_on_the_results": {"notes": ["HSE06 puts the valence top at Γ, so the holes' masses may differ from these.", "The gap of these bands, 0.79 eV, is well under HSE06's, 1.35, but HSE06 can overstate the gaps of such compounds, so either may be the nearer."]}, "run_times": {"this_property": ["r²SCAN+rVV10 single point with band energies, 6 runs (8 atoms, 135 k-points, spin-polarised): from 26 s (bands at 6 k-points) to 3.3 min (bands at 320 k-points) on 16 vCPUs, summing to 11 min.", "BoltzTraP2, band interpolation and Boltzmann transport (8 atoms, 14 bands, 505 irreducible k-points): 17 s on 4 vCPUs (AMD EPYC).", "Together these used 2.9 vCPU-hours."]}}